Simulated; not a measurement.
{"material": "P3₂21 SiO₂(10-10) on P6₃/mmc BaNiO₃(10-10)", "family": "junctions of semiconductors and insulators", "design": {"substrate": "BaNiO3", "film": "SiO2", "fit": 1}, "method": "One abrupt interface between two stoichiometric slabs in vacuum, at 0 K, with the film strained to the substrate. Indices are on the axes of each space group's standard setting. Each crystal was relaxed beforehand in r²SCAN+rVV10 in VASP. The learned potential PET-MAD ranked its faces and endings, and with D3 chose the arrangement, and but for magnetic metals and some other magnets set the film's thinning and inner displacements and each slab's far face, which DFT holds as they are. r²SCAN+rVV10 in our DFT code (PAW, 480 eV, dipole correction) relaxed up to 6 Å on each side of the interface, and the same atoms of each slab alone, for up to three pairs of endings. The values are those of the pair whose joined cell has the lowest energy in that DFT, once their unlike far faces are allowed for. The joined cells have the same atoms, and what one far face costs more than another is taken from single points of the same method, on slabs as wide as one repeat of the ending, which have those far faces, as the potential relaxed them, under the same top. Band edges are those of the unstrained bulk crystals in HSE06, plus any spin–orbit shift, lined up by the atoms' potentials in each slab's middle, and followed to the interface along any field there. The spin–orbit shifts of BaNiO₃ are from r²SCAN in VASP.", "check_against_measurements": {"summary": "The valence offsets were compared with published measurements on 103 pairs, whatever face was measured, and the conduction offsets on 40, many of them derived from measured gaps. They were 0.91 and 0.93 eV off (root mean square). Half of the valence offsets were within 0.38 eV, but 19 missed by over 1 eV, and the worst by 3.9 eV. Sorted afterwards, those with a face that is said to be made neutral by a partly filled plane, or with a warning of a field, did no better than predicting no change, and those with a gap of over 6 eV were about 1.2 eV off. The work and the dipole are unchecked. About a fifth of the library was added after this comparison: most of its magnets, ordered alloys and semimetals, every crystal of over 24 atoms, and those with Pr, Nd or a noble gas.", "properties": {"valence offset": {"bar": "missed, with a mean error in a change of 0.92 eV, against a bar of 0.35 and 1.76 for predicting no change", "least_change_taken_as_resolved": "0.95 eV"}, "conduction offset": {"bar": "missed, with a mean error in a change of 0.70 eV, against a bar of 0.35 and 1.42 for predicting no change", "least_change_taken_as_resolved": "0.95 eV"}}}, "warnings": ["Nothing tests how far the two crystals would react in time, or whether this interface could be grown. Other faces, endings or oxygen contents can give very different values."], "caution": "Some of these results are doubtful; see the notes after them.", "substrate": {"formula": "BaNiO3", "space_group": "P6_3/mmc", "lattice_lengths_A": [5.616, 5.616, 4.764], "face": "(10-10)", "cells_in_the_ending": 1, "outer_planes_before_relaxing": "BaO, O₂ at 0.9 Å, Ni₂ at 1.6 Å, O₂ at 2.3 Å", "on_the_relaxed_bare_face": "each element's outermost atom lies at a depth of 0.0 Å for O, 0.0 Å for Ba and 1.4 Å for Ni", "hse06_gap_eV": 3.16, "r2scan_rvv10_gap_without_spin_orbit_coupling_eV": 1.62, "spin_orbit_coupling_included": true, "bare_ionisation_energy_eV": 5.26, "bare_electron_affinity_eV": 2.1}, "film": {"formula": "SiO2", "space_group": "P3_221", "lattice_lengths_A": [4.874, 4.874, 5.383], "face": "(10-10)", "cells_in_the_ending": 1, "outer_planes_before_relaxing": "O, Si at 0.6 Å, O at 1.1 Å, O at 1.7 Å", "on_the_relaxed_bare_face": "each element's outermost atom lies at a depth of 0.0 Å for O and 0.8 Å for Si", "note": "The lattice lengths are the unstrained crystal's, and the bare levels the strained film's.", "hse06_gap_eV": 7.86, "r2scan_rvv10_gap_without_spin_orbit_coupling_eV": 6.59, "spin_orbit_coupling_included": false, "bare_ionisation_energy_eV": 10.95, "bare_electron_affinity_eV": 3.08}, "fit": "1 cell of SiO₂(10-10) on 1 of BaNiO₃(10-10), with [1-210] along [0001], in 26.7 Å² and 95 atoms; the film is strained by +4.3% and −2.3% in the plane and −0.7% along its normal", "values": {"valence_offset_eV": -1.3, "conduction_offset_eV": 3.4, "work_of_separation_J_per_m2": null, "shortest_distance_across_A": 1.69, "interface_dipole_eV": 4.38, "alignment": "straddling (type I), with the lower conduction edge in BaNiO₃ and the higher valence edge in BaNiO₃"}, "standard_errors": {}, "definitions": {"valence_offset_eV": "The film's valence edge less the substrate's.", "conduction_offset_eV": "The film's conduction edge less the substrate's.", "work_of_separation_J_per_m2": "The energy to part the interface into two relaxed slabs, with the film still strained.", "shortest_distance_across_A": "The shortest distance between an atom of the substrate and one of the film.", "interface_dipole_eV": "How far joining raises the film's levels against the substrate's, from where a common vacuum level puts them."}, "search": ["BaNiO₃ ends, before relaxing and in one cell of its face, in BaO, O₂ at 0.9 Å, Ni₂ at 1.6 Å, O₂ at 2.3 Å", "SiO₂ ends, before relaxing and in one cell of its face, in O, Si at 0.6 Å, O at 1.1 Å, O at 1.7 Å", "SiO₂ is chiral, and the search may have laid it in either hand"], "other_endings": null, "bonding": "shortest distance across 1.69 Å (Si–O, the film's atom first); contacts within 1.17 times their covalent radii and 0.7 Å of both atoms' shortest: Si–O 3.7 per nm² at 1.69 Å, O–Ba 18.7 per nm² at 2.73–3.19 Å", "structure": {"cell_A": [[4.764, 0.0, 0.0], [0.0, 5.616, 0.0], [0.0, 0.0, 57.6]], "symbols": "Ba O O O Ni Ni O O O Ba Ba O O O Ni Ni O O O Ba Ba O O O Ni Ni O O O Ba Ba O O O Ni Ni O O O Ba Ba O O O Ni Ni O O O Ba O O Si Si O O O Si O O O Si Si O O O Si O O O Si Si O O O Si O O O Si Si O O O Si O O O Si Si O O O Si O", "substrate_atoms": 50, "positions_from_the_learned_potential_A": [[3.57, 2.81, 6.9], [3.57, 0.0, 6.89], [1.19, 4.34, 7.62], [1.19, 1.27, 7.62], [2.38, 0.0, 8.3], [0.01, 0.0, 8.3], [3.58, 1.26, 9.03], [3.58, 4.36, 9.03], [1.2, 0.0, 9.77], [1.19, 2.81, 10.01], [3.57, 5.62, 11.6], [3.57, 2.81, 11.78], [1.19, 1.56, 12.5], [1.19, 4.06, 12.5], [2.38, 2.81, 13.23], [0.0, 2.81, 13.23], [3.57, 4.06, 13.95], [3.57, 1.56, 13.95], [1.19, 2.81, 14.67], [1.19, 0.0, 14.85], [3.57, 2.81, 16.47], [3.57, 5.62, 16.65], [1.19, 4.37, 17.37], [1.19, 1.25, 17.37], [2.38, 5.62, 18.09], [0.0, 5.62, 18.09], [3.57, 1.25, 18.81], [3.57, 4.37, 18.81], [1.19, 5.62, 19.53], [1.19, 2.81, 19.71], [3.57, 5.62, 21.33], [3.57, 2.81, 21.51], [1.19, 1.56, 22.23], [1.19, 4.06, 22.23], [2.38, 2.81, 22.95], [0.0, 2.81, 22.95], [3.57, 4.06, 23.67], [3.57, 1.56, 23.67], [1.19, 2.81, 24.39], [1.14, 5.61, 24.57], [3.58, 2.81, 26.22], [3.29, 5.57, 26.4], [0.89, 4.35, 27.2], [0.9, 1.23, 27.11], [2.11, 0.01, 27.8], [4.47, 0.01, 27.86], [3.26, 1.27, 28.38], [3.29, 4.4, 28.53], [0.78, 0.06, 29.44], [1.61, 2.86, 29.71], [3.42, 5.12, 50.71], [0.5, 3.03, 50.32], [1.55, 2.14, 49.58], [3.96, 4.0, 49.82], [2.99, 2.69, 49.42], [1.26, 0.84, 48.74], [4.39, 4.44, 48.28], [0.37, 0.08, 47.61], [4.21, 1.26, 47.01], [1.32, 5.06, 46.46], [2.26, 2.62, 45.9], [3.71, 1.96, 45.64], [1.33, 3.85, 45.38], [4.64, 3.2, 45.14], [3.69, 0.77, 44.56], [1.85, 4.51, 44.0], [2.76, 0.1, 43.41], [1.85, 1.31, 42.83], [3.69, 5.05, 42.27], [4.64, 2.62, 41.69], [1.33, 1.97, 41.45], [3.71, 3.85, 41.19], [2.25, 3.2, 40.95], [1.31, 0.77, 40.37], [4.23, 4.51, 39.81], [0.38, 0.1, 39.22], [4.23, 1.31, 38.64], [1.31, 5.05, 38.08], [2.25, 2.62, 37.5], [3.71, 1.97, 37.26], [1.33, 3.85, 36.99], [4.64, 3.2, 36.76], [3.69, 0.77, 36.18], [1.86, 4.51, 35.62], [2.76, 0.1, 35.03], [1.84, 1.3, 34.46], [3.66, 5.08, 33.86], [4.65, 2.7, 33.41], [1.3, 1.97, 33.1], [3.71, 3.86, 32.8], [2.24, 3.21, 32.57], [1.22, 0.83, 31.95], [4.23, 4.53, 31.41], [4.76, 0.4, 30.9], [3.85, 1.66, 30.81]], "relaxed_positions_A": [[3.57, 2.81, 6.9], [3.57, 0.0, 6.89], [1.19, 4.34, 7.62], [1.19, 1.27, 7.62], [2.38, 0.0, 8.3], [0.01, 0.0, 8.3], [3.58, 1.26, 9.03], [3.58, 4.36, 9.03], [1.2, 0.0, 9.77], [1.19, 2.81, 10.01], [3.57, 5.62, 11.6], [3.57, 2.81, 11.78], [1.19, 1.56, 12.5], [1.19, 4.06, 12.5], [2.38, 2.81, 13.23], [0.0, 2.81, 13.23], [3.57, 4.06, 13.95], [3.57, 1.56, 13.95], [1.19, 2.81, 14.67], [1.19, 0.0, 14.85], [3.57, 2.81, 16.47], [3.57, 5.62, 16.65], [1.19, 4.37, 17.37], [1.19, 1.25, 17.37], [2.38, 5.62, 18.09], [0.0, 5.62, 18.09], [3.57, 1.25, 18.81], [3.57, 4.37, 18.81], [1.19, 5.62, 19.53], [1.19, 2.81, 19.71], [3.57, 5.62, 21.33], [3.57, 2.81, 21.51], [1.19, 1.56, 22.23], [1.19, 4.06, 22.23], [2.38, 2.81, 22.95], [0.0, 2.81, 22.95], [3.57, 4.06, 23.67], [3.57, 1.56, 23.67], [1.19, 2.81, 24.39], [1.13, 5.61, 24.56], [3.56, 2.82, 26.22], [3.26, 5.58, 26.4], [0.87, 4.35, 27.2], [0.87, 1.23, 27.1], [2.08, 0.01, 27.78], [4.45, 0.02, 27.84], [3.22, 1.28, 28.36], [3.25, 4.43, 28.52], [0.77, 0.07, 29.42], [1.65, 2.86, 29.74], [3.44, 5.11, 50.7], [0.52, 3.01, 50.3], [1.57, 2.12, 49.56], [3.98, 3.99, 49.81], [3.01, 2.67, 49.41], [1.28, 0.83, 48.73], [4.42, 4.43, 48.26], [0.39, 0.06, 47.59], [4.23, 1.24, 46.99], [1.34, 5.04, 46.45], [2.28, 2.61, 45.88], [3.73, 1.95, 45.63], [1.35, 3.83, 45.36], [4.66, 3.18, 45.12], [3.71, 0.75, 44.54], [1.87, 4.49, 43.98], [2.78, 0.08, 43.4], [1.87, 1.29, 42.81], [3.71, 5.04, 42.26], [4.66, 2.6, 41.67], [1.35, 1.95, 41.44], [3.73, 3.83, 41.17], [2.28, 3.18, 40.93], [1.33, 0.75, 40.35], [4.26, 4.49, 39.79], [0.4, 0.08, 39.21], [4.26, 1.29, 38.62], [1.33, 5.04, 38.06], [2.28, 2.6, 37.48], [3.73, 1.95, 37.25], [1.35, 3.83, 36.98], [4.66, 3.18, 36.74], [3.71, 0.75, 36.16], [1.88, 4.49, 35.6], [2.78, 0.09, 35.02], [1.85, 1.28, 34.45], [3.69, 5.07, 33.85], [4.67, 2.68, 33.4], [1.32, 1.96, 33.09], [3.73, 3.84, 32.79], [2.25, 3.2, 32.57], [1.23, 0.82, 31.94], [4.25, 4.52, 31.4], [4.76, 0.39, 30.89], [3.85, 1.66, 30.82]], "largest_force_eV_per_A": 0.028}, "notes_on_the_results": {"warnings": ["Alone, the slab of SiO₂ has states deep in its gap, as a face that isn't fully reconstructed does. Its bare levels, the dipole and the work may therefore be far from a real surface's, and so may the line-up where the crystals hardly bond.", "The comparison with measurements ranked the pairs of endings by their works of separation less the learned potential's costs of cutting their faces, and wasn't repeated with this ranking.", "The comparison with measurements had no search of the whole zone, and took every spin–orbit shift from r²SCAN, so it doesn't test how the edges of BaNiO₃ are found here."], "why_null": "Values of work_of_separation_J_per_m2 and other_endings that aren't known to be sound are left out."}, "run_times": ["structure search with the learned potential PET-MAD and D3 (95 atoms): 250 s on 16 vCPUs (Intel Xeon).", "r²SCAN+rVV10 potentials and edges of a bulk crystal in our DFT code, 2 runs (9 to 10 atoms): 5 to 8 s each on 16 vCPUs (AMD EPYC).", "HSE06 band edges of a bulk crystal in our DFT code, 2 runs (9 to 10 atoms): 9 to 16 s each on 16 vCPUs (AMD EPYC).", "r²SCAN+rVV10 relaxation of a slab in our DFT code, 5 runs (45 to 95 atoms): 44 to 406 s each on 16 vCPUs (AMD EPYC, Intel Xeon).", "r²SCAN+rVV10 single point of a slab in our DFT code, 5 runs (45 to 95 atoms): 43 to 203 s each on 16 vCPUs (Intel Xeon).", "r²SCAN+rVV10 single points of two or three slabs that differ in their far faces, for the ranking, in our DFT code (45 to 54 atoms): 80 s on 16 vCPUs (Intel Xeon).", "HSE06 band edges of BaNiO₃, at listed points and over the zone, in our DFT code (10 atoms): 20 s on 16 vCPUs (Intel Xeon).", "HSE06 band edges of SiO₂, at listed points and over the zone, in our DFT code (9 atoms): 8 s on 16 vCPUs (AMD EPYC)."]}